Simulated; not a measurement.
{"series": "A film of wurtzite AlN (0001), 8 cation planes thick, at the polar bulk's lattice, between RuAl(110) electrodes, polarised upwards, with one N vacancy", "what_changes": "the defect's depth, from the bottom", "about": "These values are gathered from the members' own records, and the series may have further members that aren't given here. A pair of members is compared in the methods that have both. The methods disagree on it if two put it in opposite orders, each by more than any stated margin, and it's otherwise too close to tell if one is within that margin. Signs are counted likewise. A percentage is null where the mean size is within the margin. Agreement between methods doesn't show that they're right.", "quantities": [{"quantity": "the energy to make the defect, in eV, against half of N₂", "methods_and_checks": ["Each is a shorted, periodic stack at 0 K, relaxed in r²SCAN+rVV10 in VASP from one domain, with interfaces that the learned potential PET-MAD proposed. The other methods are single points on that structure. The electrodes are strained onto the film, by amounts and in cells that can differ between members. An alloy is one ordered arrangement. A stack with an electrode of pure Fe, Co or Ni has collinear spin, and any other has no spin, even if it's magnetic. A defect can trade electrons with the electrodes, and a charged one is then a sheet of charge, which can cost more than a dilute one would. These energies have no measured values to be checked against. Faces of nearly the same energy can have very different barriers, and the search can miss a lower one. Between HfO₂, Hf₀.₅Zr₀.₅O₂ and ZrO₂ on one electrode, beyond the usual shift between those films, 30% of the barriers differed by over 0.25 eV (14% of their mean), and the worst by 2.5 eV, which can reverse the change on switching. So such a difference may come from the face that was found, and not from the film or electrode."], "members": [{"member": "in the outermost layer at the bottom face", "note": "There is one in 83 Å², and the emptied site is -0.5 Å above the bottom cation plane. It has doubts on a distorted electrode.", "r²SCAN+rVV10": 2.46, "PBEsol": 2.12, "LDA": 2.53, "RPBE": 1.64}, {"member": "in the outermost layer at the top face", "note": "There is one in 83 Å², and the emptied site is 17.0 Å above the bottom cation plane. It has doubts on a distorted electrode.", "r²SCAN+rVV10": 3.11, "PBEsol": 2.74, "LDA": 3.19, "RPBE": 2.09}], "agreement": {"margin": 0.05, "all methods": {"on_each_member's_sign": {"agree": 2, "disagree": 0}, "on_each_pair's_order": {"agree": 1, "disagree": 0}}, "PBEsol against r²SCAN+rVV10": {"on_each_member's_sign": {"agree": 2, "disagree": 0}, "on_each_pair's_order": {"agree": 1, "disagree": 0}, "mean_difference": -0.355, "mean_absolute_difference_as_percent_of_the_mean_size": 12.7, "mean_absolute_difference_in_changes_between_members_as_percent_of_their_mean_size": 4.6}, "LDA against r²SCAN+rVV10": {"on_each_member's_sign": {"agree": 2, "disagree": 0}, "on_each_pair's_order": {"agree": 1, "disagree": 0}, "mean_difference": 0.075, "mean_absolute_difference_as_percent_of_the_mean_size": 2.7, "mean_absolute_difference_in_changes_between_members_as_percent_of_their_mean_size": 1.5}, "RPBE against r²SCAN+rVV10": {"on_each_member's_sign": {"agree": 2, "disagree": 0}, "on_each_pair's_order": {"agree": 1, "disagree": 0}, "mean_difference": -0.92, "mean_absolute_difference_as_percent_of_the_mean_size": 33.0, "mean_absolute_difference_in_changes_between_members_as_percent_of_their_mean_size": 30.8}}}]}